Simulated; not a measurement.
{"formula": "NaCmSe2", "space_group": "R-3m", "property": "effective masses", "method": {"name": "r²SCAN+rVV10 without spin–orbit coupling or phonons, as the bare bands' conductivity masses, averaged over each edge's carriers at 300 K", "program": "The DFT code and BoltzTraP2 26.3.1", "known_error": "We have no test on magnets or on f bands, whose masses depend strongly on the functional."}, "notes": ["A carrier's mass is the harmonic mean over directions.", "The distance to the next band is the least at one k-point, among the states within 0.1 eV of the edge.", "The masses are averaged over magnetic domains.", "The moments are held in their order, which a real crystal may have lost at 300 K. Another order, even of nearly the same energy, can halve or double a heavy mass.", "In reality an actinide's 5f bands are much changed by spin–orbit coupling and by correlation, which are left out, so the figures for any edge that is made of them are only a rough guide.", "The remaining notes are on the crystal's structure and ground state.", "Nearly all the compounds of Cm from which the hull is built are copies of like elements' compounds, so a missing competing phase is likelier than usual.", "The gap in r²SCAN+rVV10 is typically 20 to 30% too narrow, by our tests.", "With spin–orbit coupling a gap in r²SCAN+rVV10 is usually too narrow, so it needn't be nearer the real one than the gap without.", "r²SCAN+rVV10 can choose the wrong magnetic order, or give one to a crystal that really has none."], "structure": {"cell": {"a": 4.195, "c": 20.612}, "sites": [["Na", "3a", 0, 0, 0], ["Cm", "3b", 0, 0, 0.5], ["Se", "6c", 0, 0, 0.2458]], "relaxed_in": "r²SCAN+rVV10", "starting_structure": "a guess, made by putting other elements into another crystal's structure, with its cell estimated from like compounds, by learned potentials and a fit to DFT's volumes"}, "values": {"electron_mass_mₑ": 0.63, "electron_masses_by_direction_mₑ": {"in the ab plane": 0.56, "along c": 0.82}, "electron_density_of_states_mass_mₑ": 1.1, "effective_density_of_conduction_states_at_300_K_per_cm3": 3e+19, "distance_to_the_next_conduction_band_of_its_spin_eV": 0.03, "hole_mass_mₑ": 1.1, "hole_masses_by_direction_mₑ": {"in the ab plane": 1.0, "along c": 1.2}, "hole_density_of_states_mass_mₑ": 2.1, "effective_density_of_valence_states_at_300_K_per_cm3": 7.7e+19, "distance_to_the_next_valence_band_of_its_spin_eV": 0.0}, "ground_state": {"method": "r²SCAN+rVV10", "program": "dft", "energy_above_hull_meV_per_atom": 0, "magnetic_order": "antiferromagnetic"}, "notes_on_the_results": {"notes": ["The magnetic cell is twice as large as the crystal's primitive cell. That folds the bands, so the next band can be the same one, brought from another wavevector."]}, "run_times": {"this_property": ["r²SCAN+rVV10 single point with band energies, 6 runs (8 atoms, 196 k-points, spin-polarised): from 13 s (bands at 7 k-points) to 73 s (bands at 320 k-points) on 16 vCPUs, summing to 5.4 min.", "BoltzTraP2, band interpolation and Boltzmann transport (8 atoms, 10 bands, 603 irreducible k-points): 44 s on 4 vCPUs (AMD EPYC).", "Together these used 89 vCPU-minutes."]}}